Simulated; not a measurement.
{"subject": "Segregation of Pb to the Σ9 (114)[1-10] symmetric tilt boundary of Mo (bcc)", "series": ["Guests at the Σ9 (114)[1-10] symmetric tilt boundary of Mo (bcc), in which the guest changes", "Pb at the grain boundaries of Mo (bcc), in which the boundary changes", "Pb at the Σ9 (114)[1-10] symmetric tilt boundary of bcc metals, in which the host changes"], "method": "Plane-wave PAW r²SCAN, at a cutoff of 450 eV, with no spin–orbit coupling, zero-point energy or entropy. The periodic cell has 144 sites and one guest for every 0.84 nm² of the boundary, 8.9 Å from its images. Its size is fixed, and its second boundary, whose atoms are held, is 13.6 Å away. The learned potential PET-MAD proposed forms at the boundary from 25 starts. r²SCAN relaxed 6 of those forms, mostly the likeliest to be lowest. The perfect crystal, in a cell of 128 sites, was searched likewise. The starts had the guest both on sites and in holes, and an atom that it replaces goes to the perfect crystal. A guest beside a vacancy wasn't tried, and a large one may lie lower there. Relaxations ran to 0.015 eV/Å, looser than the program's default, on 5 k-points with a Gaussian smearing of 0.25 eV. Each energy is a single point on 24 k-points, at a smearing of 0.15 eV, with a search for lower electronic states, extrapolated to no smearing. In those the program solves a few k-points and interpolates to the rest, which isn't its default, and the search's trials take a coarser mesh. The other cells' meshes are about as dense. The other methods are such single points on r²SCAN's lowest structures, scaled to their own volume of Mo: PBEsol (300 eV, lengths × 0.9932) and RPBE (300 eV, lengths × 1.008). Neighbours are an element's atoms up to 1.25 times as far as its nearest. A segregation energy is a form's energy less that of the guest's lowest form in the perfect crystal, so a negative one means that the boundary binds it. Whether the guest would dissolve or precipitate isn't tested.", "known_errors": "In our tests on 14 cases in metals, twice the area moved the lowest segregation energy by 0.04 eV on average (6% of the mean size, and at most 0.20 eV), and the change in the work of separation by 0.05 eV on average (5% of the mean size, and at most 0.39 eV). Harder searches on other potentials found a form over 0.05 eV lower, in the bulk or at the boundary, in none of 40 random cases, and on the faces in 1 of 40.", "lab_check": "This sort missed its lab check, of segregation energies in metals. Differences between guests' enthalpies in one metal were off by 0.43 eV, or 139% of their measured size. The median of three of our higher-energy boundaries stood for a polycrystal. Ours is the lowest site's energy at 0 K, while a measurement is made hot, and averages over many sites.", "clean_boundary": {"method": "r²SCAN", "crystal": "bcc", "sigma": 9, "disorientation_deg": 38.94, "energy_J_m2": 2.092, "excess_volume_A": 0.28, "work_of_separation_J_m2": 4.62, "roomiest_hole_radius_A": 2.16, "roomiest_hole_radius_in_the_bulk_A": 1.76, "repeat_in_coincidence_cells": 1, "found_by": "A search of 4,079 trials on interatomic potentials, ranked by the learned PET-MAD, varied the grains' slide, the boundary's number of atoms and its repeat, at the crystal's composition. r²SCAN relaxed the lowest candidates, and this is the lowest of those that ended soundly, or the simplest that ties with it."}, "in_the_perfect_crystal": [{"form": "in place of Mo", "r²SCAN": {"site_without_the_guest": {"neighbours": "14 Mo at a mean 2.91 Å", "Voronoi_volume_A3": 15.6}, "guest_to_neighbours_A": {"Mo": [2.82, 2.82, 2.82, 2.82, 2.82, 2.82, 2.82, 2.82, 3.15, 3.15, 3.15, 3.15, 3.15, 3.15]}, "guest_Voronoi_volume_A3": 16.8, "largest_move_of_the_host_A": 0.09, "guest_Bader_charge_e": -0.39}}], "at_the_boundary": [{"form": "in place of Mo, 0.3 Å from the plane (the roomiest site)", "such_places_per_nm2": 4.75, "r²SCAN": {"site_without_the_guest": {"neighbours": "12 Mo at a mean 3.05 Å", "Voronoi_volume_A3": 19.3}, "guest_to_neighbours_A": {"Mo": [2.83, 3.01, 3.06, 3.09, 3.09, 3.12, 3.12, 3.12, 3.12, 3.15, 3.21, 3.32, 3.32, 3.36, 3.36]}, "guest_Voronoi_volume_A3": 20.6, "largest_move_of_the_host_A": 0.21, "guest_Bader_charge_e": -0.14, "segregation_energy_eV": -1.9}}, {"form": "in place of Mo, 2.1 Å from the plane", "such_places_per_nm2": 4.75, "r²SCAN": {"site_without_the_guest": {"neighbours": "13 Mo at a mean 2.90 Å", "Voronoi_volume_A3": 16.2}, "guest_to_neighbours_A": {"Mo": [2.68, 2.75, 2.87, 2.94, 2.94, 2.99, 3.1, 3.1, 3.2, 3.2, 3.23, 3.23]}, "guest_Voronoi_volume_A3": 19.3, "largest_move_of_the_host_A": 0.63, "guest_Bader_charge_e": -0.33, "segregation_energy_eV": -0.98}}, {"form": "in place of Mo, 1.9 Å from the plane", "such_places_per_nm2": 4.75, "r²SCAN": {"site_without_the_guest": {"neighbours": "9 Mo at a mean 2.82 Å", "Voronoi_volume_A3": 16.7}, "guest_to_neighbours_A": {"Mo": [2.66, 2.74, 2.85, 2.93, 2.93, 2.99, 3.09, 3.09, 3.22, 3.22, 3.23, 3.23]}, "guest_Voronoi_volume_A3": 19.1, "largest_move_of_the_host_A": 0.31, "guest_Bader_charge_e": -0.35, "segregation_energy_eV": -0.96}}, {"form": "in place of Mo, 1.3 Å from the plane", "such_places_per_nm2": 4.75, "r²SCAN": {"site_without_the_guest": {"neighbours": "11 Mo at a mean 2.84 Å", "Voronoi_volume_A3": 16.3}, "guest_to_neighbours_A": {"Mo": [2.75, 2.76, 2.77, 2.77, 2.81, 2.81, 2.83, 3.12, 3.13, 3.14, 3.14]}, "guest_Voronoi_volume_A3": 18.0, "largest_move_of_the_host_A": 0.17, "guest_Bader_charge_e": -0.49, "segregation_energy_eV": -0.56}}, {"form": "in place of Mo, on the plane (the tightest site)", "such_places_per_nm2": 4.75, "r²SCAN": {"site_without_the_guest": {"neighbours": "11 Mo at a mean 2.78 Å", "Voronoi_volume_A3": 15.1}, "guest_to_neighbours_A": {"Mo": [2.69, 2.72, 2.76, 2.76, 2.77, 2.77, 2.84, 2.98, 2.98, 3.09, 3.09]}, "guest_Voronoi_volume_A3": 16.8, "largest_move_of_the_host_A": 0.18, "guest_Bader_charge_e": -0.66, "segregation_energy_eV": -0.54}}, {"form": "in place of Mo, 1.5 Å from the plane", "such_places_per_nm2": 4.75, "r²SCAN": {"site_without_the_guest": {"neighbours": "13 Mo at a mean 2.89 Å", "Voronoi_volume_A3": 15.7}, "guest_to_neighbours_A": {"Mo": [2.76, 2.76, 2.76, 2.76, 2.81, 2.81, 2.83, 3.07, 3.11, 3.12, 3.12]}, "guest_Voronoi_volume_A3": 17.9, "largest_move_of_the_host_A": 0.57, "guest_Bader_charge_e": -0.51, "segregation_energy_eV": -0.54}}], "lowest_form": {"segregation_energy_eV": {"r²SCAN": -1.9, "PBEsol": -1.87, "RPBE": -1.87}, "agreement": "The methods agree on the sign. In r²SCAN, PBEsol and RPBE the boundary binds the guest. They span 0.03 eV, or 2% of the largest."}, "cohesion": {"method": "The cell is parted at the weakest cut that was found for the clean boundary (others may be as weak) by 13 Å of vacuum, with a dipole correction, and relaxed. The change in the work of separation is the guest's energy on the faces less that in its lowest form at the boundary (Rice and Wang's measure), so a positive one strengthens it and a negative one embrittles it. This is ideal brittle parting, with no plasticity, and it matters only as far as the guest gathers there. r²SCAN relaxed 3 of the potential's forms on the faces.", "lab_check": "This sort passed its lab check, of the sign of a guest's effect on cohesion in metals. Most of those measurements are loose, and the size of the change is unchecked.", "with_the_guest_in_its_lowest_form_on_or_just_under_either_face": {"form": "added, 1.2 Å beyond the outermost plane of a face", "r²SCAN": {"guest_to_neighbours_A": {"Mo": [2.96, 2.97, 2.97, 3.01, 3.15, 3.15, 3.4]}, "largest_move_of_the_host_A": 0.08, "guest_Bader_charge_e": -0.32, "change_in_work_function_eV": 0.15, "segregation_energy_eV": -4.2}, "change_in_work_of_separation_eV_per_guest": {"r²SCAN": -2.29, "PBEsol": -2.2, "RPBE": -2.2}, "at_this_coverage": {"r²SCAN": {"J_m2": -0.44, "percent_of_the_clean_work": -9.4}}, "agreement": "The methods agree on the sign. In r²SCAN, PBEsol and RPBE it lowers the work of separation of the boundary. They span 0.09 eV, or 4% of the largest."}, "with_the_guest_left_where_that_cut_finds_it": {"form": "in place of Mo, in the outermost plane of a face", "r²SCAN": {"site_without_the_guest": {"neighbours": "8 Mo at a mean 2.81 Å"}, "guest_off_that_site_A": 0.69, "guest_to_neighbours_A": {"Mo": [2.92, 3.07, 3.11, 3.11, 3.15, 3.22, 3.22, 3.25, 3.25]}, "largest_move_of_the_host_A": 0.47, "guest_Bader_charge_e": -0.22, "change_in_work_function_eV": -0.02, "segregation_energy_eV": -3.68}, "change_in_work_of_separation_eV_per_guest": {"r²SCAN": -1.78, "PBEsol": -1.74, "RPBE": -1.72}, "at_this_coverage": {"r²SCAN": {"J_m2": -0.34, "percent_of_the_clean_work": -7.3}}, "agreement": "The methods agree on the sign. In r²SCAN, PBEsol and RPBE it lowers the work of this parting, which isn't the easiest. They span 0.06 eV, or 3% of the largest."}}, "structure": {"about": "The lowest form at the boundary, relaxed in r²SCAN, in Å, from the guest outwards. The boundary is normal to z.", "cell": [[8.912, 0.0, 0.0], [0.0, 9.452, 0.0], [0.0, 0.0, 27.294]], "atoms": "Pb 0.00 0.00 0.00; Mo 0.00 -2.83 0.00; Mo 0.00 2.65 1.42; Mo 0.00 2.74 -1.37; Mo -2.25 2.12 0.01; Mo 2.25 2.12 0.01; Mo -2.27 0.49 2.08; Mo 2.27 0.49 2.08; Mo -2.27 0.56 -2.07; Mo 2.27 0.56 -2.07; Mo 0.00 -1.50 -2.77; Mo 0.00 -1.57 2.80; Mo -2.24 -2.04 -1.36; Mo 2.24 -2.04 -1.36; Mo -2.23 -2.10 1.39; Mo 2.23 -2.10 1.39; Mo 0.00 1.12 -3.47; Mo 0.00 1.03 3.52; Mo 4.46 -0.01 0.20; Mo 0.00 -4.21 -2.07; Mo 0.00 -4.28 2.07; Mo -2.23 3.16 2.81; Mo 2.23 3.16 2.81; Mo -2.23 3.25 -2.76; Mo 2.23 3.25 -2.76; Mo -2.23 -0.95 -4.25; Mo 2.23 -0.95 -4.25; Mo -2.23 -1.04 4.29; Mo 2.23 -1.04 4.29; Mo -4.45 -2.63 0.00; Mo 2.26 4.72 0.19; Mo -2.26 4.72 0.20; Mo -4.46 2.65 1.38; Mo -4.45 2.74 -1.35; Mo -4.45 -1.49 -2.75; Mo -2.24 -3.61 -3.46; Mo 2.24 -3.61 -3.46; Mo -4.46 -1.58 2.79; Mo 2.24 -3.70 3.48; Mo -2.24 -3.70 3.49; Mo 0.00 3.69 4.29; Mo 0.00 3.78 -4.26; Mo -2.23 1.66 -4.97; Mo 2.23 1.66 -4.97; Mo -2.23 1.57 5.01; Mo 2.23 1.57 5.01; Mo 0.00 -0.44 -5.73; Mo -4.45 1.12 -3.46; Mo -4.46 1.03 3.49; Mo 0.00 -0.54 5.76; Mo 0.00 -3.06 -4.97; Mo 0.00 -3.15 4.99; Mo -4.45 -4.17 -2.03; Mo 4.46 -4.25 2.03; Mo 0.00 2.17 -6.42; Mo 0.00 2.08 6.46; Mo -4.46 3.69 4.28; Mo -4.45 3.78 -4.25; Mo -2.23 -2.55 -6.42; Mo 2.23 -2.55 -6.42; Mo -4.46 -0.44 -5.72; Mo -4.46 -0.54 5.75; Mo 2.23 -2.65 6.46; Mo -2.23 -2.65 6.46; Mo -4.46 -3.07 -4.97; Mo 4.46 -3.16 4.99; Mo -2.23 4.19 5.75; Mo 2.23 4.19 5.75; Mo -2.23 4.29 -5.72; Mo 2.23 4.29 -5.72; Mo -2.23 0.09 -7.22; Mo 2.23 0.09 -7.22; Mo -2.23 0.00 7.26; Mo 2.23 0.00 7.26; Mo -4.45 2.17 -6.42; Mo -4.46 2.08 6.46; Mo 0.00 -2.02 -7.93; Mo 0.00 -2.12 7.96; Mo 0.00 -4.63 -7.22; Mo 0.00 4.72 7.26; Mo -2.23 2.71 -7.93; Mo 2.23 2.71 -7.93; Mo 2.23 2.61 7.96; Mo -2.23 2.61 7.96; Mo 0.00 0.61 -8.69; Mo 0.00 0.51 8.71; Mo -4.45 -2.02 -7.93; Mo -4.46 -2.12 7.96; Mo -4.45 -4.63 -7.21; Mo -4.46 4.72 7.25; Mo -2.23 -1.51 -9.39; Mo 2.23 -1.51 -9.39; Mo -4.45 0.61 -8.69; Mo -4.46 0.50 8.71; Mo -2.23 -1.62 9.42; Mo 2.23 -1.62 9.43; Mo -2.23 -4.11 -8.69; Mo 2.23 -4.11 -8.69; Mo 0.00 3.22 -9.39; Mo 0.00 3.11 9.43; Mo -2.23 -4.22 8.71; Mo 2.23 -4.22 8.71; Mo -2.23 1.15 -10.18; Mo 2.23 1.15 -10.18; Mo -2.23 1.04 10.22; Mo 2.23 1.04 10.22; Mo 0.00 -3.58 -10.18; Mo 0.00 -3.68 10.22; Mo -4.45 3.21 -9.39; Mo -4.46 3.11 9.43; Mo 0.00 -0.98 -10.87; Mo 0.00 -1.08 10.92; Mo -4.45 -3.58 -10.18; Mo -2.23 3.75 -10.88; Mo 2.23 3.75 -10.88; Mo -2.23 3.65 10.93; Mo 2.23 3.65 10.93; Mo -4.46 -3.68 10.21; Mo 0.00 1.62 11.62; Mo 0.00 1.71 -11.65; Mo -4.45 -0.98 -10.88; Mo -4.46 -1.08 10.92; Mo -2.23 -3.01 -11.65; Mo 2.23 -3.01 -11.65; Mo 2.23 -3.11 11.62; Mo -2.23 -3.11 11.62; Mo 2.23 -0.45 -12.26; Mo -2.23 -0.45 -12.26; Mo 2.23 -0.56 12.30; Mo -2.23 -0.56 12.30; Mo 4.46 1.62 11.62; Mo -4.46 1.71 -11.65; Mo 0.00 4.17 12.30; Mo 0.00 4.28 -12.26; Mo 0.00 0.06 13.65; Mo 0.00 -2.57 -13.43; Mo 4.46 4.17 12.30; Mo 4.46 4.28 -12.26; Mo 2.23 2.16 -13.43; Mo -2.23 2.16 -13.43; Mo 4.46 0.06 13.65; Mo 4.46 -2.57 -13.43; Mo 2.23 -4.67 13.65; Mo -2.23 -4.67 13.65"}, "run_times": ["relaxations with the learned potential PET-MAD, which propose the guest's sites, 3 runs (128 to 144 atoms): 91 to 228 s each on 16 vCPUs (Intel Xeon).", "r²SCAN relaxation, 14 runs (128 to 144 atoms): 177 to 887 s each on 8 vCPUs (AMD EPYC, AMD EPYC 9755, Intel Xeon).", "r²SCAN single point, with a search for lower electronic states, in the DFT code, 8 runs (128 to 144 atoms): 340 to 1,799 s each on 16 vCPUs (AMD EPYC, Intel Xeon, Intel Xeon 6975P-C).", "PBEsol stresses of the perfect crystal, for its lattice, in the DFT code (1 atoms): 5 s on 16 vCPUs (AMD EPYC).", "PBEsol single point, with a search for lower electronic states, in the DFT code, 5 runs (128 to 145 atoms): 22 to 35 s each on one H100.", "PBEsol single point, with a search for lower electronic states, in the DFT code, 2 runs (128 to 144 atoms): 144 to 545 s each on 16 vCPUs (AMD EPYC).", "RPBE stresses of the perfect crystal, for its lattice, in the DFT code (1 atoms): 4 s on 16 vCPUs (AMD EPYC).", "RPBE single point, with a search for lower electronic states, in the DFT code, 4 runs (128 to 145 atoms): 19 to 41 s each on one H100.", "RPBE single point, with a search for lower electronic states, in the DFT code, 2 runs (128 to 144 atoms): 100 to 686 s each on 16 vCPUs (AMD EPYC).", "r²SCAN single point, with a search for lower electronic states, in the DFT code (144 atoms): 48 s on one H200.", "RPBE single point, with a search for lower electronic states, in the DFT code (144 atoms): 27 s on one H200.", "r²SCAN relaxation (144 atoms): 19 s on one H200.", "r²SCAN relaxation, 5 runs (144 to 145 atoms): 19 to 28 s each on one H100.", "r²SCAN single point, with a search for lower electronic states, in the DFT code, 4 runs (144 to 145 atoms): 96 to 105 s each on one H100."]}